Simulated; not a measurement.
{"formula": "Fr2NaAcI6", "space_group": "Fm-3m", "property": "Bader charges", "method": {"name": "r²SCAN+rVV10, with Bader's analysis of the density", "program": "our DFT code", "known_error": "In our tests on over 100 crystals, our DFT code's and VASP's mean charges of an element differed by 0.01 e in the median, and by about 0.3 e at most, in perchlorates, where our DFT code's match a calculation with all the electrons."}, "notes": ["A Bader charge is not an oxidation state: in a salt it's usually smaller, and in an alloy it also counts how the atoms share the space.", "Our own script averages the atoms' charges, and gives any maximum of the density on a bond between two like atoms of a non-metal or metalloid to those atoms.", "The values leave out spin–orbit coupling.", "The remaining notes are on the crystal's structure and ground state.", "Nearly all the compounds of Fr from which the hull is built are copies of like elements' compounds, so a missing competing phase is likelier than usual.", "The gap of a halide in r²SCAN+rVV10 is typically 25 to 35% too narrow, by our tests.", "With spin–orbit coupling a gap in r²SCAN+rVV10 is usually too narrow, so it needn't be nearer the real one than the gap without."], "values": {"mean_charges_e": {"Fr": 0.87, "Na": 0.86, "Ac": 2.03, "I": -0.77}, "mean_basin_volumes_Å3": {"Fr": 51.8, "Na": 9.3, "Ac": 25.9, "I": 57.9}}, "structure": {"cell": {"a": 12.542}, "sites": [["Fr", "8c", 0.25, 0.25, 0.25], ["Na", "4a", 0, 0, 0], ["Ac", "4b", 0.5, 0.5, 0.5], ["I", "24e", 0.2442, 0, 0]], "relaxed_in": "r²SCAN+rVV10", "starting_structure": "a guess, made by putting other elements into another crystal's structure, with its cell estimated from like compounds, by learned potentials and a fit to DFT's volumes"}, "ground_state": {"method": "r²SCAN+rVV10", "program": "our DFT code", "energy_above_hull_meV_per_atom": 48, "magnetic_order": "none"}, "run_times": {"this_property": ["Our DFT code, r²SCAN+rVV10 single point with Bader charges (10 atoms, 5×5×5 k-mesh): 52 s on 4 vCPUs (Intel Xeon)."]}}